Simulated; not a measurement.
{"reaction": "Mo(CO)5 + B(OH)(OSiH3)2 → MoH(OB(OSiH3)2)(CO)5", "site": "B(OH)(OSiH3)2 stands for boron's hydroxyl. The surface is silica.", "fragment": "Mo(CO)5 is a fragment of the precursor Mo(CO)6, and the cost of making it is left out.", "what": "Oxidative addition. It breaks H–O, and makes Mo–H and Mo–O.", "about": "In area-selective deposition, unwanted growth often starts at a few sites or flaws of the surface that should stay bare. This is one first reaction at such a site, of a precursor, a fragment of one, an inhibitor, a co-reactant or a by-product. The second reactant is a small molecule that stands for one site of a surface, and its other groups only cap the bonds that would go on into the solid. It's free in the gas, so it lacks the solid's stiffness, crowding and neighbouring sites, and a cap that bends round and binds can set a value or a trend. Each molecule is taken as a monomer, though some dimerise, as many of Al's do. The entropies and rates are those of two free molecules, so they don't give a chance of sticking to a surface. The reaction was listed by rule, so the same pair may react faster in another way, and its molecules may never have been made. A complex may be held by a cap, and needn't be the lowest. Formulas show which atoms were joined at the start, and no multiple bonds.", "method": {"program": "PySCF 2.15.1, in Gaussian basis sets with density fitting. Elements beyond Kr have scalar-relativistic core potentials, and lighter ones no relativity.", "search": "The learned potential OrbMol-v2 searched each molecule's shapes, conformers and spins. It sought the path from random guesses with the bonds half made, and by drawing the free molecules together, and followed each saddle down on both sides. Isomers of one complex are taken to interconvert freely.", "structures": "The lowest few forms of each molecule and the lowest path's saddles were relaxed in ωB97X-D3(BJ), in def2-TZVP with def2-SVP on C and H. So were that path's intermediates, and the reactants' complex and the deepest one where the potential binds them by over 34 kJ/mol, in one whole spin. That functional also gave the harmonic vibrations (by finite differences), the dipoles, the Mayer bond orders and the Hirshfeld charges, whose free atoms are spherical, spin-restricted Hartree–Fock ones.", "energies": "Single points on those structures in def2-TZVPD, with no counterpoise correction. ωB97M-V is the main method, and each molecule has the spin that is lowest in it. Open shells are unrestricted, and so is a singlet saddle, pair's complex or molecule with a partly filled d shell, where ωB97X-D3(BJ) finds that lower. Those states were tested for stability only in that functional, from which the others start. The d⁰ molecules of Cr, Ru and Os were tested too, unless a doubt says otherwise, but are taken as open shells only where all four functionals prefer that by 8 kJ/mol or more, since exact exchange favours it. Other singlet molecules are restricted and untested. r²SCAN has no exact exchange, and usually puts barriers too low. Spin–orbit coupling is left out, but for the levels of free O, OH and halogen atoms, which are from separate first-order PBE0 runs in our DFT code.", "thermal_terms": "Ideal gases at 1 bar, of rigid rotors with unscaled harmonic vibrations, each in one conformer. The entropy of modes under about 100 cm⁻¹ is damped by Grimme's formula. All the methods share these terms.", "rates": "Transition-state theory from the free reactants over each saddle, with Eckart's tunnelling. That is in series with their meeting, as hard spheres 5 Å across, and with the products' parting, by detailed balance with such a meeting (or for a single product, with its falling apart at kT/h). They're forward rates, in the limit of high pressure, with any complex in a steady state. An error of 10 kJ/mol changes one eightfold at 300 °C. The shared entropies' error can be tenfold too, and isn't in the spread."}, "known_errors": ["Against measurements on small molecules, ωB97M-V missed three of our five marks. Its reaction enthalpies are off by 7 kJ/mol on average (8%) in 27 cases with no transition metal, which passed, and by 20 (24%) in 14 with one, which missed. Its 16 rates of abstraction are off threefold on average, which passed. Its 12 other rates are off twentyfold, and their changes between like cases by 106%, which missed. The worst are its only two of transition metals: Ti(NMe2)4 with NH3 is ten million times too slow, for no known reason, and Fe(CO)4 with H2, which changes spin, 20,000 times too fast. Its 20 activation energies are off by 7 kJ/mol (42%), which missed. In that order CCSD(T), which lacks that Ti case, is off by 6%, 16%, elevenfold, eightfold and 21%. Four more cases have no calculated rate. Nearly all the rates are of silanes and germanes, and none is of Mo, W, Ru, Rh or Ir, nor of an exchange between centres, a silylation, an addition to an oxo or a transfer of O.", "In 47 random cases with a rate, most of them small, a separate search from other random starts gave one over ten times higher in 1 (2%), by 300,000 times, and over ten times lower in 2.", "DFT refines only the potential's lowest saddle for a stage, unless that fails. ", "No site's model was checked against a measurement on a surface. So a small difference between two sites may be chance."], "molecules": {"Mo(CO)5": {"spin": "singlet", "charges_e": ["Mo +0.27"], "dipole_D": 2.78, "symmetry_number": 4}, "B(OH)(OSiH3)2": {"spin": "singlet", "reacting_bonds": ["H–O 0.96 Å, order 0.91"], "dipole_D": 0.68, "symmetry_number": 1}, "MoH(OB(OSiH3)2)(CO)5": {"search": "This form is from a further search, which made its ligands change places. It's 36 kJ/mol under the first search's in ωB97M-V, from which the path was sought.", "spin": "singlet", "reacting_bonds": ["Mo–H 1.71 Å, order 0.70", "Mo–O 2.09 Å, order 0.53"], "charges_e": ["Mo +0.34"], "dipole_D": 2.18, "symmetry_number": 1}}, "the_parted_bond_in_the_product": "H–O 3.65 Å, order 0.00", "reaction_enthalpy_at_298_K_kJ_mol": {"ωB97M-V": -25.5, "PW6B95-D3(BJ)": 0.5, "PBE0-D3(BJ)": 4.1, "r²SCAN-D4": -3.4, "range": "29.6 kJ/mol, 353% of their mean size", "signs": "differ"}, "of_which_zero_point_kJ_mol": -7.6, "reaction_entropy_at_298_K_J_mol_K": -174.1, "ωB97M-V_reaction_free_energy_at_1_bar_kJ_mol": {"100 °C": 40.4, "200 °C": 58.8, "300 °C": 77.2, "400 °C": 95.4}, "paths": [{"whole_spin": "singlet", "tries": 300, "path": "The lowest found. A lower one may exist.", "stages": [{"saddle_between": "the reactants' complex and the product, by descents on the potential, whose saddle is like this one", "imaginary_mode_cm-1": "1234i", "enthalpy_over_the_free_reactants_at_298_K_kJ_mol": {"ωB97M-V": 75.5, "PW6B95-D3(BJ)": 86.8, "PBE0-D3(BJ)": 85.2, "r²SCAN-D4": 72.9, "range": "13.9 kJ/mol, 17% of their mean size", "signs": "agree"}, "of_which_zero_point_kJ_mol": -13.0, "entropy_at_298_K_J_mol_K": -173.0, "parting": ["H–O 1.47 Å, order 0.19"], "forming": ["Mo–H 1.72 Å, order 0.50", "Mo–O 2.22 Å, order 0.36"], "other_bonds_between_the_two": ["C–H 1.68 Å, order 0.21"], "charge_on_the_first_reactants_atoms_e": 0.26, "structure_Å": "Mo 0.00 0.00 0.00; C -0.33 1.15 -1.63; O -0.51 1.78 -2.57; C 1.76 0.98 0.50; O 2.74 1.50 0.75; C -1.20 1.40 1.15; O -1.84 2.14 1.71; C 1.06 -1.10 -1.26; O 1.66 -1.72 -2.01; C -1.71 -1.06 -0.43; O -2.65 -1.65 -0.71; O 0.45 -1.29 1.75; H 0.68 -1.55 0.32; B -0.52 -1.67 2.60; O -0.27 -2.57 3.62; Si 1.21 -3.29 3.87; H 1.03 -4.22 5.01; H 2.23 -2.28 4.21; H 1.63 -4.05 2.67; O -1.80 -1.15 2.52; Si -3.07 -1.53 3.51; H -3.40 -2.98 3.42; H -2.77 -1.17 4.92; H -4.22 -0.73 3.03"}], "lowest_complexes_found": [{"what": "the reactants' complex", "enthalpy_over_the_free_reactants_at_298_K_kJ_mol": {"ωB97M-V": -72.9, "PW6B95-D3(BJ)": -74.1, "PBE0-D3(BJ)": -72.7, "r²SCAN-D4": -74.2, "range": "1.5 kJ/mol, 2% of their mean size", "signs": "agree"}, "entropy_at_298_K_J_mol_K": -177.7, "parting": ["H–O 0.97 Å, order 0.89"], "forming": ["Mo–H 2.75 Å, order 0.03", "Mo–O 2.39 Å, order 0.23"], "charge_on_the_first_reactants_atoms_e": -0.09}]}], "rates": {"°C": [100, 200, 300, 400], "log10_rate_constant_cm3_per_molecule_and_s": {"ωB97M-V": [-25.7, -23.6, -22.1, -21.1], "PW6B95-D3(BJ)": [-27.2, -24.8, -23.2, -22.0], "PBE0-D3(BJ)": [-27.0, -24.6, -23.0, -21.8], "r²SCAN-D4": [-25.3, -23.3, -21.9, -20.9], "range": [1.9, 1.5, 1.3, 1.1]}, "ωB97M-V_log10_chance_per_collision": [-16.1, -14.0, -12.6, -11.6], "ωB97M-V_limited_at_300_°C_by": "a saddle", "ωB97M-V_tunnelling_factor_at_the_highest_saddle": [3.1, 1.9, 1.6, 1.4]}, "doubts": ["Some of these results are doubtful; see the notes after them."], "notes_on_the_results": {"doubts": ["The product's values are for its lowest isomer, whose new ligands are 148° apart. The path may end in a higher isomer that has them side by side, and no way between the two was sought."]}, "run_times": ["search over shapes, conformers and spins, with the learned potential OrbMol-v2, 3 runs (11 to 24 atoms): 47 to 272 s each on 4 vCPUs (AMD EPYC, Intel Xeon).", "ωB97X-D3(BJ) relaxations and vibrations, and single points in four functionals, in PySCF, 2 runs (11 to 13 atoms): 347 to 1,636 s each on 8 vCPUs (AMD EPYC).", "ωB97X-D3(BJ) relaxations and vibrations, and single points in four functionals, in PySCF, 2 runs (24 atoms): 7,859 to 12,108 s each on 32 vCPUs (AMD EPYC).", "search for a reaction's path, with the learned potential OrbMol-v2, 3 runs (24 atoms): 928 to 1,254 s each on 16 vCPUs (AMD EPYC).", "ωB97X-D3(BJ) saddle search and vibrations, and single points in four functionals, in PySCF (24 atoms): 4,666 s on 32 vCPUs (AMD EPYC).", "ωB97X-D3(BJ) relaxation of a complex, its vibrations, and single points in four functionals, in PySCF (24 atoms): 3,364 s on 32 vCPUs (AMD EPYC).", "search for forms with the ligands in other places, with the learned potential OrbMol-v2 (24 atoms): 121 s on 4 vCPUs (AMD EPYC)."]}